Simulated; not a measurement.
{"what": "Reduction of Sb(V) with 1 × chloride, at a net charge of −2, to Sb(III), with a proton for each electron", "ligand": {"name": "chloride", "as_a_neutral_molecule": "HCl", "SMILES_without_its_movable_protons,_and_with_its_donors_numbered": "[Cl-:1]"}, "about": "An equilibrium in water at 25 °C and infinite dilution, of the sort that decides what wet etches, cleans and polishes dissolve and keep in solution. A complex here has one central atom, and is given in its lowest form found, with whatever number of bound waters that has. Ions and ligands are crossed to fill series, so many of these species would really precipitate, polymerise or react further, or form too slowly to be seen, and none of that is considered.", "series": ["Reduction of M(V) with 1 × chloride, at a net charge of −2, to M(III), with a proton for each electron", "Reduction of Sb(V) with 1 × L, at a net charge of −2, to Sb(III), with a proton for each electron", "Reduction of Sb(V) with n × chloride, at a net charge of −2, to Sb(III), with a proton for each electron", "Reduction of Sb(V) with 1 × chloride, at a net charge of q, to Sb(III), with a proton for each electron"], "method": "The learned potential OrbMol-v2, with a cheap continuum and corrections from DFT, searched the number of bound waters, the donors, the protons' places, the shape and the conformation. The lowest forms were then relaxed in B3LYP-D4 by PySCF, in C-PCM water with SMD's radii, with def2-SVP on H to F, def2-TZVP on heavier atoms (less the main groups' f functions), and diffuse functions on N, chalcogens and halogens.", "no_result": "No stable form of Sb(III) with 1 × chloride, at a net charge of −2, was found. As DFT relaxed it: in 6 attempts, a ligand came off the centre. That doesn't show that there is none.", "run_times": ["a search by a learned potential (OrbMol-v2, with a cheap continuum), with single points and forces by B3LYP-D4 in C-PCM water in PySCF, 2 runs (10 to 14 atoms): 84 to 124 s each on 8 vCPUs (AMD EPYC, Intel Xeon).", "relaxation of the likeliest forms by B3LYP-D4 in C-PCM water, in PySCF (14 atoms): 220 s on 8 vCPUs (AMD EPYC).", "a search by a learned potential (OrbMol-v2, with a cheap continuum), with single points by B3LYP-D4 in C-PCM water in PySCF, 2 runs (3 to 10 atoms): 18 to 88 s each on 8 vCPUs (AMD EPYC).", "relaxation of the likeliest forms by B3LYP-D4 in C-PCM water, in PySCF, 2 runs (3 to 10 atoms): 17 to 126 s each on 4 vCPUs (AMD EPYC, Intel Xeon).", "vibrations by B3LYP-D4 in C-PCM water, in PySCF, 3 runs (2 to 11 atoms): 5 to 449 s each on 4 vCPUs (AMD EPYC, Intel Xeon).", "def2-TZVPD single points in PySCF, in four functionals in SMD water, and in ωB97M-V also in C-PCM and a vacuum, 4 runs (2 to 11 atoms): 5 to 205 s each on 4 vCPUs (AMD EPYC).", "a search of outer waters by a learned potential (OrbMol-v2, with a cheap continuum) (47 atoms): 1,086 s on 32 vCPUs (AMD EPYC).", "relaxation with outer waters by B3LYP-D4 in C-PCM water, in PySCF (47 atoms): 737 s on 16 vCPUs (Intel Xeon).", "vibrations with outer waters by B3LYP-D4 in C-PCM water, in PySCF, 2 runs (47 atoms): 1,421 to 1,622 s each on 32 vCPUs (AMD EPYC, Intel Xeon).", "def2-TZVPD single points in PySCF, in three functionals in SMD water (47 atoms): 845 s on 16 vCPUs (AMD EPYC).", "relaxation by B3LYP-D4 in C-PCM water, in PySCF (2 atoms): 17 s on 4 vCPUs (AMD EPYC)."]}